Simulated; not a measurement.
{"property": "energy of slip along a plane", "host": "Re", "host_structure": "hcp", "slip": "slip by 1/3[-1 2 -1 0] on (1 0 -1 0)", "series": ["The slip by 1/3[-1 2 -1 0] on (1 0 -1 0) in hcp crystals", "Slip in hcp Re"], "definition": "It's the generalised stacking-fault energy: the excess over the perfect crystal, for each unit of area, as the crystal above a plane slips on that below. Its highest value is the unstable fault energy, and isn't a dislocation's Peierls barrier. On the straight path the atoms and the cell relax only along the normal. Its second half mirrors its first. No atom relaxes along the vector, and the plane keeps its smallest cell, so a lower route may exist.", "method": "r²SCAN, with plane waves and PAW, in a leaning periodic cell of 18 atoms with no vacuum, and one slip plane in its 22 Å. The learned potential PET-MAD mapped 121 shifts, up to 1.0 Å to either side of the straight path. It found no route over 4% lower, and r²SCAN's top fell by under 2% when it was shaken and freed sideways. The plane waves faded out smoothly about a cutoff of 420 eV, with Gaussian smearing of 0.2 eV, and energies are taken to zero width. It was relaxed on 17×10×2 k-points, and its energy is on 31×19×4. The DFT code's search for lower electronic states ran on each final structure, on the coarser mesh, and included magnetic ones. PBEsol, RPBE and LDA repeated the highest points as single points on r²SCAN's structures, at 330, 330 and 330 eV. The structures were scaled by 0.997 for PBEsol, 1.009 for RPBE and 0.992 for LDA, which brings the pure host to that functional's own volume. There is no spin–orbit coupling, and no vibration or temperature. Neighbours are listed out to 3.34 Å, or to 1.22 times the nearest one's distance if that is more.", "known_errors": "The energy of slip hasn't been checked against measurements. Cells half as long again moved six curves' tops by 0.3% on average. A search on a wider grid, with about four times the points, found no lower unbroken path for any of 20 curves drawn at random.", "geometry_r2SCAN": {"vector_in_the_printed_cells_ang": [-2.759, 0.0, 0.0], "its_length_ang": 2.759, "gap_between_the_atomic_planes_ang": 1.593}, "straight_path": {"highest_energy_mJ_per_m2": {"r2SCAN": 950, "PBEsol": 1020, "RPBE": 913, "LDA": 1041}, "agreement": "The methods agree on the sign. They span 128, or 13% of their mean size.", "its_share_of_the_vector": 0.5, "steepest_slope_r2SCAN_GPa": 17.15, "curve_r2SCAN": {"share_of_the_vector": [0.1, 0.2, 0.3, 0.4, 0.5], "energy_mJ_per_m2": [226, 675, 906, 941, 950], "restoring_stress_GPa": [14.37, 14.61, 3.72, 0.42, 0.0], "expansion_along_the_normal_ang": [0.02, 0.08, 0.15, 0.19, 0.21], "shortest_distance_across_the_plane_ang": ["Re–Re 2.66", "Re–Re 2.61", "Re–Re 2.59", "Re–Re 2.58", "Re–Re 2.57"]}, "at_the_highest_point_r2SCAN": {"on_the_coarser_mesh_mJ_per_m2": 954, "nearest_inequivalent_atoms": [{"element": "Re", "height_ang": -4.1, "neighbours_ang": "2 Re at 2.716, 2 Re at 2.722, 6 Re at 2.752, 2 Re at 2.759", "bader_charge_e": 0.01}, {"element": "Re", "height_ang": -3.26, "neighbours_ang": "2 Re at 2.689, 4 Re at 2.753, 2 Re at 2.759, 2 Re at 2.767, 2 Re at 2.815", "bader_charge_e": 0.0}, {"element": "Re", "height_ang": -1.76, "neighbours_ang": "1 Re at 2.572, 2 Re at 2.689, 2 Re at 2.716, 2 Re at 2.759, 4 Re at 2.790", "bader_charge_e": -0.01}, {"element": "Re", "height_ang": -0.81, "neighbours_ang": "1 Re at 2.572, 2 Re at 2.759, 4 Re at 2.790, 2 Re at 2.815, 4 Re at 3.082", "bader_charge_e": 0.01}], "cell_ang": [[2.759, 0.0, 0.0], [0.0, 4.461, 0.0], [0.0, 0.0, 21.711]], "atoms_ang": ["Re 0.000 3.346 0.752", "Re 1.379 1.115 1.552", "Re 1.379 3.346 3.137", "Re 0.000 1.115 3.956", "Re 0.000 3.346 5.516", "Re 1.379 1.115 6.355", "Re 1.379 3.346 7.856", "Re 0.000 1.115 8.809", "Re 1.379 3.346 10.428", "Re 0.000 1.115 11.381", "Re 0.000 3.346 12.882", "Re 1.379 1.115 13.721", "Re 1.379 3.346 15.281", "Re 0.000 1.115 16.100", "Re 0.000 3.346 17.685", "Re 1.379 1.115 18.485", "Re 1.379 3.346 20.076", "Re 0.000 1.115 20.872"]}}, "perfect_crystal_r2SCAN": {"space_group": "P6_3/mmc (194)", "unstrained_cell_to_which_the_indices_refer": {"a_ang": 2.759, "b_ang": 2.759, "c_ang": 4.461, "alpha": 90.0, "beta": 90.0, "gamma": 120.0}, "bulk_modulus_at_fixed_shape_and_sites_GPa": 387, "atoms": [{"element": "Re", "neighbours_ang": "6 Re at 2.741, 6 Re at 2.759", "bader_charge_e": 0.0}]}, "run_times": ["r²SCAN relaxation of the perfect crystal, in the DFT code (2 atoms): 23 s on 8 vCPUs (AMD EPYC).", "a search of paths of slip on the learned potential PET-MAD (10 atoms): 23 s on 16 vCPUs (AMD EPYC).", "r²SCAN single points of the perfect crystal, in the DFT code (18 atoms): 347 s on 8 vCPUs (AMD EPYC).", "r²SCAN relaxations and single points along a slip, in the DFT code, in which at least one calculation stopped for want of memory (18 atoms): 4,525 s on 16 vCPUs (Intel Xeon).", "r²SCAN relaxations and single points along a slip, in the DFT code (18 atoms): 1,169 s on 16 vCPUs (Intel Xeon).", "PBEsol search for the perfect crystal's volume, in the DFT code (2 atoms): 11 s on 8 vCPUs (AMD EPYC).", "PBEsol single points on r²SCAN's structures, in the DFT code (18 atoms): 499 s on 16 vCPUs (Intel Xeon).", "RPBE search for the perfect crystal's volume, in the DFT code (2 atoms): 14 s on 8 vCPUs (AMD EPYC).", "RPBE single points on r²SCAN's structures, in the DFT code (18 atoms): 919 s on 16 vCPUs (Intel Xeon Platinum 8259CL).", "LDA search for the perfect crystal's volume, in the DFT code (2 atoms): 24 s on 8 vCPUs (Intel Xeon).", "LDA single points on r²SCAN's structures, in the DFT code (18 atoms): 497 s on 16 vCPUs (Intel Xeon)."]}